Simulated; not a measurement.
{"formula": "Mg2Zr3Pd3", "space_group": "P6_3/mcm", "property": "orbital make-up of the electronic states", "method": {"name": "r²SCAN, with Löwdin's projections of the states", "program": "our DFT code", "known_error": "In our tests on 61 crystals, our DFT code and VASP agreed within 0.05 eV on a centre and 1 point on a share nine times in ten, but another choice of orbitals often changes a share by 10 to 60% of itself, and typically moves a centre by 0.1 eV, or by 0.3 for an early metal's d and 0.7 for a metal's p."}, "notes": ["Our DFT code projects the states on free atoms' orbitals, made orthogonal by Löwdin's method, and our own script averages over energy, so counts and shares are approximate.", "A shell's centre is the mean energy of the middle 80% of its filled states, over all its element's atoms, and its marks are the means around their 10% and 90% points. Its count includes its share of the bonds, so a formally empty shell has one too.", "Energies are from the Fermi level, and states are counted down to −12 eV, or −17 for Zr 4d. A shell may have gaps between its marks, so its centre is a mean and needn't be a level. Weight in a distant band can pull a mark far out, and the centre too.", "Densities of states are of both spins, and are converged to about 5%, except beside narrow peaks and in dips. Those at the Fermi level are averaged over about 0.1 eV, so beside a steep edge they take in its tail.", "The rest of the states lies in shells that aren't named, such as most elements' outer s, or in no orbital, as between the atoms. Most metals' empty p shells aren't projected on, so their neighbours' counts and shares take in part of that weight."], "values": {"filled_shells": {"Zr 4d": {"electrons_per_atom": 3.0, "centre_eV": -1.98, "lower_mark_eV": -4.5, "upper_mark_eV": -0.2}, "Pd 4d": {"electrons_per_atom": 9.3, "centre_eV": -3.8, "lower_mark_eV": -4.6, "upper_mark_eV": -2.8}}, "states_at_the_fermi_level_per_eV_per_atom": 1.02, "mean_states_per_eV_per_atom_in_ranges_from_the_fermi_level": {"−1.5 to 0 eV": 0.63, "−0.3 to 0 eV": 0.83, "0 to 0.3 eV": 0.76, "0 to 1.5 eV": 0.81}, "shares_at_the_fermi_level_percent": {"Zr 4d": 66, "Pd 4d": 10, "the rest": 25}, "states_at_the_fermi_level_per_eV_per_atom_of_its_element": {"Zr 4d": 1.77, "Pd 4d": 0.26}}, "structure": {"cell": {"a": 7.972, "c": 5.473}, "sites": [["Mg", "4d", "1/3", "2/3", 0], ["Zr", "6g", 0.2487, 0, 0.25], ["Pd", "6g", 0.6038, 0, 0.25]], "relaxed_in": "r²SCAN", "starting_structure": "a guess, made by putting other elements into another crystal's structure, and relaxing or resizing it with learned potentials"}, "ground_state": {"method": "r²SCAN", "program": "our DFT code", "energy_above_hull_meV_per_atom": 2, "magnetic_order": "none"}, "notes_on_the_results": {"notes": ["Within 1.5 eV of the Fermi level the density of states, per eV and atom and averaged over about 0.1 eV, is highest (1.33) at +0.80 eV. It stays above half of that from +0.58 to +1.23 eV. Within 1.5 eV of the Fermi level it is lowest (0.37) at +0.40 eV."]}, "run_times": {"this_property": ["Our DFT code, r²SCAN single point with density of states (16 atoms, 175 k-points, 1,200-point k-mesh for the density of states): 28 s on 16 vCPUs (AMD EPYC)."]}}